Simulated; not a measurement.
{"subject": "Diffusion of Ru along the coincidence interface of Cu(111) with two sheets of graphene", "series": ["Solutes and the host's own atoms diffusing along the coincidence interface of Cu(111) with two sheets of graphene, in which the moving element changes", "Diffusion of Ru along interfaces of Cu (fcc), in which the liner or cap changes"], "method": "Plane-wave PAW r²SCAN+rVV10, at a cutoff of 450 eV, with no spin–orbit coupling, zero-point energy, tunnelling or entropy. The periodic cell has 136 sites and one defect, 8.7 Å from its images. Its size is fixed, as are the atoms at its second interface, 15.5 Å away through the Cu and 6.6 Å on the other side. The sheets were kept from sliding as a whole. The perfect crystal's cell has 108 sites, and meshes that are about as dense. A learned potential proposed the defect's forms and the hops between them, some of several atoms at once, from 4.5 Å into the Cu, where heights are negative, to 1.0 Å beyond the interface. The guest wasn't tried on the sites of the C or inside that, where it may lie lower. An optimiser of ours then relaxed on r²SCAN+rVV10's forces the forms that might be lowest, and the forms and saddles of the lowest routes, aiming at 0.03 eV/Å, on 6 k-points and with a Gaussian smearing of 0.25 eV. It passed by those of the host's hops that the potential, corrected by the case's DFT results, put about 0.3 eV or more under their route's top. Hops in which atoms pass from site to site in a ring round the cell were left out. Each relaxed hop was traced from end to end, in steps that move no atom by more than about 1 Å, so a short one may have no points but its ends and its top. No frequencies were calculated. Each energy is a single point on 36 k-points, with a search for lower electronic states, extrapolated from a smearing of 0.15 eV. There the program solves a few k-points and interpolates to the rest, and the search's trials take a coarser mesh. The other methods are such single points on r²SCAN+rVV10's deciding structures, on 36 k-points, scaled to their own volume of Cu: rev-vdW-DF2 (390 eV, lengths × 1.0138) and RPBE+D4 (390 eV, lengths × 0.998). Lengths, charges and moments are r²SCAN+rVV10's. A route is a chain of hops that carries Ru on without end, at least partly along the named direction, and its migration barrier is its highest point over that defect's lowest form. A guest and its vacancy or extra atom travel together, within about half the cell's width, so routes on which they part are left out. Each activation energy counts from the lowest state in its own cell, so where the interface binds the mover it can have a higher one than the crystal and still carry more. An activation energy adds the cost of forming that defect from the lowest state of Ru in the same cell, with the host's atoms taken from or given to the perfect crystal.", "known_errors": "In random cases without a gap, a second search, twice as hard and on another potential, changed the easiest direction's value by 0.03 eV on average (2% of the mean value), and by over 0.1 eV in 4 of 32, and the other direction's by 0.02 eV on average (1% of the mean value), and by over 0.1 eV in 3 of 32. In tests, mostly of metals' grain boundaries, a new search in a cell of about twice the area changed the easiest direction's value by 0.15 eV on average (8% of the mean value), and by over 0.1 eV in 7 of 12, and the other direction's by 0.13 eV on average (6% of the mean value), and by over 0.1 eV in 3 of 11. One ordered boundary or interface at 0 K isn't a real one, which is more disordered and has many routes.", "lab_check": "This sort missed its lab check, of activation energies along wires' interfaces. Differences between liners or caps were off by 0.39 eV, or 128% of their measured size. Real liners and caps are often amorphous, and ours are crystals.", "clean_interface": {"method": "r²SCAN+rVV10", "surface_cells_of_wire_and_partner": [12, 13], "angle_between_their_shortest_lattice_vectors_deg": 16.1, "wire_strain_percent": 0, "partner_principal_strains_percent": [-1.5, -1.5], "wire_thickness_A": 15.5, "partner_thickness_A": 6.6, "wire_atoms_in_a_full_layer": 12, "wire_atoms_added_at_the_interface": 0, "wires_outer_layers": [{"atoms": 12, "spacing_from_the_partners_first_layer_A": 3.26}], "pairs_across_the_interface": {"Cu-C": {"shortest_A": 3.28}}, "work_of_separation_J_m2": 0.49, "work_of_parting_one_layer_within_the_wire_J_m2": 3.25, "found_by": "learned potentials' searches over translations and the number of the wire's atoms, with the lowest forms relaxed in r²SCAN+rVV10. The orientation and termination were chosen, and the interface was kept sharp."}, "doubts": ["Some of these results are doubtful; see the notes after them."], "in_the_perfect_crystal": [{"defect": "Ru on a site", "searched": {"PET-MAD": {"starts": 5, "forms": 1}, "r²SCAN+rVV10": {"forms": 1}}, "forms": [{"form": "A", "Ru": {"neighbours_A": {"Cu": [2.54, 2.54, 2.54, 2.54, 2.55, 2.55, 2.55, 2.55, 2.55, 2.55, 2.55, 2.55]}, "next_atom_beyond_those_A": 3.56, "Voronoi_volume_A3": 11.7, "from_the_nearest_Cu_site_A": 0.0, "Bader_charge_e": -0.25, "moment_muB": 0.0}, "over_the_lowest_form_eV": {"r²SCAN+rVV10": 0.0}}], "lowest_form_over_the_lowest_state_of_Ru_here_eV": {"r²SCAN+rVV10": 0.0, "rev-vdW-DF2": 0.0, "RPBE+D4": 0.0}}, {"defect": "Ru in place of Cu, with one Cu vacancy", "searched": {"PET-MAD": {"starts": 20, "forms": 6, "paths": 9}, "r²SCAN+rVV10": {"forms": 6, "paths": 1}}, "forms": [{"form": "A", "Ru": {"neighbours_A": {"Cu": [2.53, 2.54, 2.54, 2.54, 2.54, 2.55, 2.55, 2.55, 2.55, 2.55, 2.55, 2.55]}, "next_atom_beyond_those_A": 3.54, "Voronoi_volume_A3": 11.7, "from_the_nearest_Cu_site_A": 0.02, "Bader_charge_e": -0.24, "moment_muB": 0.0}, "emptiest_Cu_site_before_it_was_emptied": {"neighbours_A": {"Cu": [2.52, 2.52, 2.52, 2.52, 2.52, 2.52, 2.52, 2.52, 2.52, 2.52, 2.52, 2.52]}, "next_atom_beyond_those_A": 3.56, "Voronoi_volume_A3": 11.3}, "nearest_atom_to_that_site_now_A": 2.47, "Ru_to_that_A": 4.34, "over_the_lowest_form_eV": {"r²SCAN+rVV10": 0.0}}, {"form": "B", "Ru": {"neighbours_A": {"Cu": [2.54, 2.54, 2.54, 2.55, 2.55, 2.55, 2.55, 2.55, 2.55, 2.55, 2.55, 2.55]}, "next_atom_beyond_those_A": 3.55, "Voronoi_volume_A3": 11.7, "from_the_nearest_Cu_site_A": 0.01, "Bader_charge_e": -0.25, "moment_muB": 0.0}, "emptiest_Cu_site_before_it_was_emptied": {"neighbours_A": {"Cu": [2.52, 2.52, 2.52, 2.52, 2.52, 2.52, 2.52, 2.52, 2.52, 2.52, 2.52, 2.52]}, "next_atom_beyond_those_A": 3.56, "Voronoi_volume_A3": 11.3}, "nearest_atom_to_that_site_now_A": 2.48, "Ru_to_that_A": 5.63, "over_the_lowest_form_eV": {"r²SCAN+rVV10": 0.05}}, {"form": "C", "Ru": {"neighbours_A": {"Cu": [2.54, 2.54, 2.54, 2.54, 2.55, 2.55, 2.55, 2.55, 2.55, 2.55, 2.55, 2.57]}, "next_atom_beyond_those_A": 3.55, "Voronoi_volume_A3": 11.7, "from_the_nearest_Cu_site_A": 0.02, "Bader_charge_e": -0.24, "moment_muB": 0.0}, "emptiest_Cu_site_before_it_was_emptied": {"neighbours_A": {"Cu": [2.52, 2.52, 2.52, 2.52, 2.52, 2.52, 2.52, 2.52, 2.52, 2.52, 2.52, 2.52]}, "next_atom_beyond_those_A": 3.56, "Voronoi_volume_A3": 11.3}, "nearest_atom_to_that_site_now_A": 2.44, "Ru_to_that_A": 5.02, "over_the_lowest_form_eV": {"r²SCAN+rVV10": 0.1}}, {"form": "D", "Ru": {"neighbours_A": {"Cu": [2.51, 2.51, 2.51, 2.51, 2.54, 2.54, 2.57, 2.57, 2.57, 2.57, 2.57]}, "next_atom_beyond_those_A": 3.47, "Voronoi_volume_A3": 12.6, "from_the_nearest_Cu_site_A": 0.07, "Bader_charge_e": -0.22, "moment_muB": 0.0}, "emptiest_Cu_site_before_it_was_emptied": {"neighbours_A": {"Cu": [2.52, 2.52, 2.52, 2.52, 2.52, 2.52, 2.52, 2.52, 2.52, 2.52, 2.52, 2.52]}, "next_atom_beyond_those_A": 3.56, "Voronoi_volume_A3": 11.3}, "nearest_atom_to_that_site_now_A": 2.45, "Ru_to_that_A": 2.45, "over_the_lowest_form_eV": {"r²SCAN+rVV10": 0.12}}], "lowest_form_over_the_lowest_state_of_Ru_here_eV": {"r²SCAN+rVV10": 1.23, "rev-vdW-DF2": 1.09, "RPBE+D4": 1.68}, "main_hops": [{"hop": 1, "between_forms": ["D", "D"], "atoms_that_move_A": [["Ru", 2.38]], "Ru_at_the_top": {"neighbours_A": {"Cu": [2.4, 2.4, 2.4, 2.4, 2.72, 2.72, 2.72, 2.72]}, "next_atom_beyond_those_A": 3.27, "Voronoi_volume_A3": 14.6, "Bader_charge_e": -0.04, "moment_muB": 1.31}, "top_over_its_two_ends_eV": {"r²SCAN+rVV10": [1.16, 1.16]}, "top_over_the_lowest_form_eV": {"r²SCAN+rVV10": 1.28}}], "lowest_route_in_any_direction": {"hops_in_a_repeat": 5, "repeat_A": 2.52, "highest_hop": 1, "migration_barrier_eV": {"r²SCAN+rVV10": 1.28, "rev-vdW-DF2": 1.25, "RPBE+D4": 1.23}}}, {"defect": "Ru as an interstitial, or on a site beside an interstitial Cu atom", "not_calculated": "The learned potential put this defect's forms, and any routes that it found, over 1 eV above another's."}], "at_the_interface": [{"defect": "Ru on a site", "searched": {"PET-MAD": {"starts": 24, "forms": 8}, "r²SCAN+rVV10": {"forms": 5}}, "forms": [{"form": "A", "Ru": {"height_A": -3.6, "neighbours_A": {"Cu": [2.51, 2.51, 2.51, 2.54, 2.54, 2.55, 2.55, 2.55, 2.55, 2.57, 2.57, 2.57]}, "next_atom_beyond_those_A": 3.51, "Voronoi_volume_A3": 11.6, "from_the_nearest_Cu_site_A": 0.06, "Bader_charge_e": -0.22, "moment_muB": -0.0}, "over_the_lowest_form_eV": {"r²SCAN+rVV10": 0.0}}], "lowest_form_over_the_lowest_state_of_Ru_here_eV": {"r²SCAN+rVV10": 0.0, "rev-vdW-DF2": 0.0, "RPBE+D4": 0.0}}, {"defect": "Ru in place of Cu, with one Cu vacancy", "searched": {"PET-MAD": {"starts": 216, "forms": 184, "paths": 344}, "r²SCAN+rVV10": {"forms": 49, "paths": 19, "further_tops_looked_at": 17}}, "forms": [{"form": "A", "Ru": {"height_A": -3.59, "neighbours_A": {"Cu": [2.49, 2.5, 2.51, 2.53, 2.54, 2.54, 2.54, 2.56, 2.56, 2.56, 2.57, 2.58]}, "next_atom_beyond_those_A": 3.52, "Voronoi_volume_A3": 11.6, "from_the_nearest_Cu_site_A": 0.07, "Bader_charge_e": -0.23, "moment_muB": 0.0}, "emptiest_Cu_site_before_it_was_emptied": {"height_A": -1.63, "neighbours_A": {"Cu": [2.5, 2.5, 2.5, 2.52, 2.52, 2.52, 2.52, 2.52, 2.52]}, "next_atom_beyond_those_A": 3.43, "Voronoi_volume_A3": 14.2}, "nearest_atom_to_that_site_now_A": 2.43, "Ru_to_that_A": 3.5, "over_the_lowest_form_eV": {"r²SCAN+rVV10": 0.0}}, {"form": "B", "Ru": {"height_A": -3.59, "neighbours_A": {"Cu": [2.49, 2.5, 2.52, 2.54, 2.54, 2.54, 2.54, 2.56, 2.56, 2.56, 2.57, 2.57]}, "next_atom_beyond_those_A": 3.51, "Voronoi_volume_A3": 11.6, "from_the_nearest_Cu_site_A": 0.07, "Bader_charge_e": -0.23, "moment_muB": 0.0}, "emptiest_Cu_site_before_it_was_emptied": {"height_A": -1.63, "neighbours_A": {"Cu": [2.5, 2.5, 2.5, 2.52, 2.52, 2.52, 2.52, 2.52, 2.52]}, "next_atom_beyond_those_A": 3.28, "Voronoi_volume_A3": 14.2}, "nearest_atom_to_that_site_now_A": 2.43, "Ru_to_that_A": 3.5, "over_the_lowest_form_eV": {"r²SCAN+rVV10": 0.01}}, {"form": "C", "Ru": {"height_A": -3.59, "neighbours_A": {"Cu": [2.49, 2.51, 2.52, 2.54, 2.54, 2.55, 2.56, 2.56, 2.56, 2.56, 2.57, 2.57]}, "next_atom_beyond_those_A": 3.49, "Voronoi_volume_A3": 11.6, "from_the_nearest_Cu_site_A": 0.07, "Bader_charge_e": -0.21, "moment_muB": 0.0}, "emptiest_Cu_site_before_it_was_emptied": {"height_A": -1.63, "neighbours_A": {"Cu": [2.5, 2.5, 2.5, 2.52, 2.52, 2.52, 2.52, 2.52, 2.52]}, "next_atom_beyond_those_A": 3.43, "Voronoi_volume_A3": 14.2}, "nearest_atom_to_that_site_now_A": 2.41, "Ru_to_that_A": 4.29, "over_the_lowest_form_eV": {"r²SCAN+rVV10": 0.08}}, {"form": "D", "Ru": {"height_A": -3.52, "neighbours_A": {"Cu": [2.48, 2.48, 2.5, 2.51, 2.54, 2.54, 2.57, 2.57, 2.61, 2.61, 2.61]}, "next_atom_beyond_those_A": 3.42, "Voronoi_volume_A3": 12.8, "from_the_nearest_Cu_site_A": 0.15, "Bader_charge_e": -0.2, "moment_muB": 0.37}, "emptiest_Cu_site_before_it_was_emptied": {"height_A": -1.63, "neighbours_A": {"Cu": [2.5, 2.5, 2.5, 2.52, 2.52, 2.52, 2.52, 2.52, 2.52]}, "next_atom_beyond_those_A": 3.28, "Voronoi_volume_A3": 14.2}, "nearest_atom_to_that_site_now_A": 2.37, "Ru_to_that_A": 2.37, "over_the_lowest_form_eV": {"r²SCAN+rVV10": 0.09}}, {"form": "E", "Ru": {"height_A": -1.6, "neighbours_A": {"Cu": [2.53, 2.53, 2.53, 2.53, 2.53, 2.53, 2.54, 2.55, 2.55]}, "next_atom_beyond_those_A": 3.19, "Voronoi_volume_A3": 14.4, "from_the_nearest_Cu_site_A": 0.03, "Bader_charge_e": -0.22, "moment_muB": 0.51}, "emptiest_Cu_site_before_it_was_emptied": {"height_A": -3.66, "neighbours_A": {"Cu": [2.5, 2.5, 2.5, 2.51, 2.51, 2.51, 2.52, 2.52, 2.52, 2.52, 2.52, 2.52]}, "next_atom_beyond_those_A": 3.55, "Voronoi_volume_A3": 11.2}, "nearest_atom_to_that_site_now_A": 2.44, "Ru_to_that_A": 3.56, "over_the_lowest_form_eV": {"r²SCAN+rVV10": 0.33}}, {"form": "F", "Ru": {"height_A": -1.72, "neighbours_A": {"Cu": [2.48, 2.48, 2.5, 2.51, 2.54, 2.54, 2.56, 2.56]}, "next_atom_beyond_those_A": 3.36, "Voronoi_volume_A3": 15.4, "from_the_nearest_Cu_site_A": 0.11, "Bader_charge_e": -0.14, "moment_muB": 1.23}, "emptiest_Cu_site_before_it_was_emptied": {"height_A": -3.66, "neighbours_A": {"Cu": [2.5, 2.5, 2.5, 2.51, 2.51, 2.51, 2.52, 2.52, 2.52, 2.52, 2.52, 2.52]}, "next_atom_beyond_those_A": 3.55, "Voronoi_volume_A3": 11.2}, "nearest_atom_to_that_site_now_A": 2.4, "Ru_to_that_A": 2.4, "over_the_lowest_form_eV": {"r²SCAN+rVV10": 0.48}}], "lowest_form_over_the_lowest_state_of_Ru_here_eV": {"r²SCAN+rVV10": 0.88, "rev-vdW-DF2": 0.77, "RPBE+D4": 1.08}, "main_hops": [{"hop": 1, "between_forms": ["F", "D"], "atoms_that_move_A": [["Ru", 2.26]], "Ru_at_the_top": {"height_A": -2.53, "neighbours_A": {"Cu": [2.42, 2.42, 2.42, 2.42, 2.67, 2.67, 2.73, 2.73]}, "next_atom_beyond_those_A": 3.17, "Voronoi_volume_A3": 15.6, "Bader_charge_e": -0.1, "moment_muB": 1.25}, "top_over_its_two_ends_eV": {"r²SCAN+rVV10": [0.45, 0.84]}, "top_over_the_lowest_form_eV": {"r²SCAN+rVV10": 0.93}}, {"hop": 2, "between_forms": ["one that isn't listed", "one that isn't listed"], "atoms_that_move_A": [["Cu", 2.42]], "Cu_at_the_top": {"height_A": -3.65, "neighbours_A": {"Cu": [2.3, 2.34, 2.35, 2.38, 2.63, 2.64, 2.67], "Ru": [2.59]}, "next_atom_beyond_those_A": 3.28, "Voronoi_volume_A3": 13.9, "Bader_charge_e": 0.1, "moment_muB": 0.02}, "top_over_the_lowest_form_eV": {"r²SCAN+rVV10": 1.09}}, {"hop": 3, "between_forms": ["one that isn't listed", "one that isn't listed"], "atoms_that_move_A": [["Cu", 2.43]], "Cu_at_the_top": {"height_A": -3.65, "neighbours_A": {"Cu": [2.3, 2.34, 2.34, 2.38, 2.63, 2.64, 2.67], "Ru": [2.59]}, "next_atom_beyond_those_A": 3.28, "Voronoi_volume_A3": 13.9, "Bader_charge_e": 0.1, "moment_muB": 0.02}, "top_over_the_lowest_form_eV": {"r²SCAN+rVV10": 1.09}}, {"hop": 4, "between_forms": ["one that isn't listed", "one that isn't listed"], "atoms_that_move_A": [["Cu", 2.43]], "Cu_at_the_top": {"height_A": -3.66, "neighbours_A": {"Cu": [2.31, 2.34, 2.34, 2.38, 2.63, 2.64, 2.66], "Ru": [2.59]}, "next_atom_beyond_those_A": 3.28, "Voronoi_volume_A3": 13.9, "Bader_charge_e": 0.1, "moment_muB": 0.02}, "top_over_the_lowest_form_eV": {"r²SCAN+rVV10": 1.09}}, {"hop": 5, "between_forms": ["E", "F"], "atoms_that_move_A": [["Cu", 2.43]], "Cu_at_the_top": {"height_A": -3.66, "neighbours_A": {"Cu": [2.3, 2.34, 2.35, 2.37, 2.63, 2.64, 2.66], "Ru": [2.59]}, "next_atom_beyond_those_A": 3.28, "Voronoi_volume_A3": 13.9, "Bader_charge_e": 0.1, "moment_muB": 0.02}, "top_over_its_two_ends_eV": {"r²SCAN+rVV10": [0.77, 0.61]}, "top_over_the_lowest_form_eV": {"r²SCAN+rVV10": 1.09}}], "lowest_route_along_[-101]": {"hops_in_a_repeat": 20, "repeat_A": {"[-101]": 7.55, "[1-21]": 4.36}, "highest_hop": 5, "migration_barrier_eV": {"r²SCAN+rVV10": 1.09, "rev-vdW-DF2": 1.11, "RPBE+D4": 1.21}}, "lowest_route_along_[1-21]": {"hops_in_a_repeat": 20, "repeat_A": {"[-101]": 7.55, "[1-21]": 4.36}, "highest_hop": 5, "migration_barrier_eV": {"r²SCAN+rVV10": 1.09, "rev-vdW-DF2": 1.11, "RPBE+D4": 1.21}}}, {"defect": "Ru as an interstitial, or on a site beside an interstitial Cu atom", "searched": {"PET-MAD": {"starts": 156, "forms": 63, "paths": 1003}, "r²SCAN+rVV10": {"forms": 28, "paths": 3, "further_tops_looked_at": 15}}, "forms": [{"form": "A", "Ru": {"height_A": -3.66, "neighbours_A": {"Cu": [2.48, 2.52, 2.52, 2.53, 2.54, 2.55, 2.55, 2.55, 2.55, 2.56, 2.56, 2.57]}, "next_atom_beyond_those_A": 3.53, "Voronoi_volume_A3": 11.6, "from_the_nearest_Cu_site_A": 0.0, "Bader_charge_e": -0.22, "moment_muB": 0.0}, "Cu_atom_farthest_off_a_site": {"height_A": -0.0, "neighbours_A": {"C": [2.12, 2.2, 2.28, 2.43, 2.5, 2.58], "Cu": [2.29, 2.29, 2.41]}, "next_atom_beyond_those_A": 3.0, "Voronoi_volume_A3": 13.3, "from_the_nearest_Cu_site_A": 2.09}, "Ru_to_that_A": 4.88, "host_atoms_well_off_their_sites": 1, "over_the_lowest_form_eV": {"r²SCAN+rVV10": 0.0}}, {"form": "B", "Ru": {"height_A": -1.74, "neighbours_A": {"Cu": [2.49, 2.51, 2.52, 2.52, 2.53, 2.53, 2.54, 2.54, 2.6, 2.6]}, "next_atom_beyond_those_A": 3.48, "Voronoi_volume_A3": 13.7, "from_the_nearest_Cu_site_A": 0.11, "Bader_charge_e": -0.24, "moment_muB": 0.29}, "Cu_atom_farthest_off_a_site": {"height_A": -0.05, "neighbours_A": {"C": [2.01, 2.16, 2.48, 2.55], "Cu": [2.28, 2.29], "Ru": [2.49]}, "next_atom_beyond_those_A": 2.78, "Voronoi_volume_A3": 13.9, "from_the_nearest_Cu_site_A": 2.04}, "Ru_to_that_A": 2.49, "host_atoms_well_off_their_sites": 1, "over_the_lowest_form_eV": {"r²SCAN+rVV10": 0.08}}, {"form": "C", "Ru": {"height_A": 0.07, "neighbours_A": {"C": [2.22, 2.22, 2.23, 2.24, 2.24, 2.24], "Cu": [2.33, 2.43, 2.51]}, "next_atom_beyond_those_A": 2.98, "Voronoi_volume_A3": 12.7, "from_the_nearest_Cu_site_A": 2.0, "Bader_charge_e": 0.24, "moment_muB": 0.0}, "over_the_lowest_form_eV": {"r²SCAN+rVV10": 0.29}}, {"form": "D", "Ru": {"height_A": -0.1, "neighbours_A": {"C": [2.08, 2.39, 2.4, 2.41], "Cu": [2.36, 2.36, 2.37]}, "next_atom_beyond_those_A": 3.06, "Voronoi_volume_A3": 14.3, "from_the_nearest_Cu_site_A": 2.1, "Bader_charge_e": 0.2, "moment_muB": 1.33}, "over_the_lowest_form_eV": {"r²SCAN+rVV10": 1.07}}], "lowest_form_over_the_lowest_state_of_Ru_here_eV": {"r²SCAN+rVV10": 0.94, "rev-vdW-DF2": 0.86, "RPBE+D4": 1.41}, "main_hops": [{"hop": 1, "between_forms": ["one that isn't listed", "one that isn't listed"], "atoms_that_move_A": [["Ru", 2.49]], "Ru_at_the_top": {"height_A": -0.1, "neighbours_A": {"C": [2.13, 2.19, 2.45, 2.64], "Cu": [2.3, 2.37, 2.51]}, "next_atom_beyond_those_A": 2.73, "Voronoi_volume_A3": 14.0, "Bader_charge_e": 0.17, "moment_muB": 1.16}, "top_over_the_lowest_form_eV": {"r²SCAN+rVV10": 1.01}}, {"hop": 2, "between_forms": ["C", "one that isn't listed"], "atoms_that_move_A": [["Ru", 2.33]], "Ru_at_the_top": {"height_A": -0.11, "neighbours_A": {"C": [2.12, 2.2, 2.49, 2.68, 2.69], "Cu": [2.33, 2.37, 2.42]}, "next_atom_beyond_those_A": 2.87, "Voronoi_volume_A3": 14.2, "Bader_charge_e": 0.18, "moment_muB": 1.26}, "top_over_the_lowest_form_eV": {"r²SCAN+rVV10": 1.03}}, {"hop": 3, "between_forms": ["C", "D"], "atoms_that_move_A": [["Ru", 1.43]], "Ru_at_the_top": {"height_A": -0.1, "neighbours_A": {"C": [2.08, 2.39, 2.4, 2.41], "Cu": [2.36, 2.36, 2.37]}, "next_atom_beyond_those_A": 3.06, "Voronoi_volume_A3": 14.3, "Bader_charge_e": 0.2, "moment_muB": 1.33}, "top": "Its higher end, as no barrier was found between the two.", "top_over_its_two_ends_eV": {"r²SCAN+rVV10": [0.78, 0.0]}, "top_over_the_lowest_form_eV": {"r²SCAN+rVV10": 1.07}}], "lowest_route_along_[-101]": {"hops_in_a_repeat": 5, "repeat_A": {"[-101]": 7.55, "[1-21]": 4.36}, "highest_hop": 3, "migration_barrier_eV": {"r²SCAN+rVV10": 1.07, "rev-vdW-DF2": 1.16, "RPBE+D4": 0.97}}, "lowest_route_along_[1-21]": {"hops_in_a_repeat": 5, "repeat_A": {"[-101]": 7.55, "[1-21]": 4.36}, "highest_hop": 3, "migration_barrier_eV": {"r²SCAN+rVV10": 1.07, "rev-vdW-DF2": 1.16, "RPBE+D4": 0.97}}}], "result": {"in the perfect crystal": {"carried_in_r²SCAN+rVV10_by": "Ru in place of Cu, with one Cu vacancy", "activation_energy_eV": {"r²SCAN+rVV10": 2.51, "rev-vdW-DF2": 2.34, "RPBE+D4": 2.9}}, "along [-101]": {"carried_in_r²SCAN+rVV10_by": "Ru in place of Cu, with one Cu vacancy", "activation_energy_eV": {"r²SCAN+rVV10": 1.98, "rev-vdW-DF2": 1.87, "RPBE+D4": 2.29}}, "along [1-21]": {"carried_in_r²SCAN+rVV10_by": "Ru in place of Cu, with one Cu vacancy", "activation_energy_eV": {"r²SCAN+rVV10": 1.98, "rev-vdW-DF2": 1.87, "RPBE+D4": 2.29}}, "segregation_energy_eV_negative_if_bound": {"r²SCAN+rVV10": 0.15, "rev-vdW-DF2": 0.14, "RPBE+D4": 0.12}, "easiest_top_over_the_lowest_state_in_the_perfect_crystal_eV": {"r²SCAN+rVV10": 2.13, "rev-vdW-DF2": 2.01, "RPBE+D4": 2.42}, "easiest_direction_less_the_perfect_crystal_eV": {"r²SCAN+rVV10": -0.54, "rev-vdW-DF2": -0.47, "RPBE+D4": -0.61}, "agreement": "The methods agree on the sign. In r²SCAN+rVV10, rev-vdW-DF2 and RPBE+D4 the activation energy is lower along the interface. They span 0.14 eV, or 23% of the largest.", "with_the_segregation_energy_counted": {"about": "That difference plus the segregation energy is the change in the activation energy of the flux of Ru, while it's dilute and in equilibrium with the perfect crystal. A strongly bound one soon fills its sites, and then gains less.", "easiest_direction_less_the_perfect_crystal_eV": {"r²SCAN+rVV10": -0.39, "rev-vdW-DF2": -0.33, "RPBE+D4": -0.49}, "agreement": "The methods agree on the sign. In r²SCAN+rVV10, rev-vdW-DF2 and RPBE+D4 that flux has a lower activation energy along the interface. They span 0.16 eV, or 33% of the largest."}, "log10_rates": {"about": "The common logarithm of (kT/h) exp(−E/kT), per second, with that activation energy as E. The prefactor is assumed, and entropies and correlation are left out, so it may be off by a few powers of ten.", "at_100_C": {"easiest direction": {"r²SCAN+rVV10": -13.9, "rev-vdW-DF2": -12.4, "RPBE+D4": -18.0, "spread": 5.6}, "perfect crystal": {"r²SCAN+rVV10": -21.0, "rev-vdW-DF2": -18.7, "RPBE+D4": -26.3, "spread": 7.6}}, "at_400_C": {"easiest direction": {"r²SCAN+rVV10": -1.7, "rev-vdW-DF2": -0.9, "RPBE+D4": -4.0, "spread": 3.1}, "perfect crystal": {"r²SCAN+rVV10": -5.6, "rev-vdW-DF2": -4.4, "RPBE+D4": -8.6, "spread": 4.2}}}}, "structures": {"of": "Ru in place of Cu, with one Cu vacancy, at the interface, relaxed in r²SCAN+rVV10", "cell_A": [[7.5521, 4.3602, 0.0], [-7.5521, 4.3602, 0.0], [0.0, 0.0, 22.0995]], "interface_at_z_A": 11.05, "symbols": "C C C C C C C C C C C C C C C C C C C C C C C C C C Cu Cu Cu Cu Cu Cu Cu Cu Cu Cu Cu Cu C C C C C C C C C C C C C C C C C C C C C C C C C C Cu Cu Cu Cu Cu Cu Cu Cu Cu Cu Cu Cu Cu Cu Cu Cu Cu Cu Cu Cu Cu Cu Cu Cu Cu Cu Cu Cu Cu Cu Cu Cu Cu Cu Cu Cu Cu Cu Cu Cu Cu Cu Cu Cu Cu Cu Cu Cu Cu Cu Cu Cu Cu Cu Cu Cu Cu Cu Cu Cu Cu Cu Cu Cu Cu Cu Cu Cu Cu Cu Ru", "lowest_form_A": [[5.22, 5.0, 16.0], [4.83, 3.66, 16.0], [2.9, 5.67, 15.99], [2.51, 4.33, 15.99], [3.48, 3.32, 15.99], [3.09, 1.98, 15.99], [0.57, 6.34, 15.98], [0.19, 5.0, 15.98], [1.15, 3.99, 15.98], [0.77, 2.65, 15.99], [1.73, 1.64, 15.99], [1.35, 0.3, 15.99], [5.8, 2.65, 15.99], [5.41, 1.31, 15.99], [6.38, 0.3, 15.98], [6.0, -1.04, 15.99], [6.96, -2.05, 15.99], [6.58, -3.39, 16.0], [7.54, 4.33, 15.99], [7.16, 2.98, 15.99], [4.06, 0.97, 15.99], [3.67, -0.37, 15.99], [4.64, -1.38, 15.99], [4.25, 6.0, 16.0], [2.32, -0.7, 15.99], [1.93, 6.67, 15.99], [3.96, 5.72, 19.25], [2.7, -0.82, 19.25], [0.18, 7.9, 19.25], [6.48, -3.0, 19.25], [5.22, -0.82, 19.25], [1.45, 1.36, 19.25], [0.19, 3.54, 19.26], [6.48, 1.36, 19.26], [3.96, 1.36, 19.25], [2.7, 3.54, 19.25], [1.44, 5.73, 19.26], [5.22, 3.54, 19.25], [5.22, 5.0, 12.65], [3.86, 4.67, 12.68], [2.9, 5.67, 12.68], [1.54, 5.34, 12.68], [3.48, 3.32, 12.68], [2.12, 2.99, 12.68], [0.57, 6.34, 12.67], [6.77, 1.65, 12.66], [1.15, 4.0, 12.67], [7.35, -0.7, 12.65], [1.73, 1.65, 12.67], [0.38, 1.31, 12.64], [5.8, 2.65, 12.67], [4.44, 2.32, 12.68], [6.38, 0.31, 12.66], [5.03, -0.03, 12.66], [6.96, -2.04, 12.64], [5.61, -2.38, 12.64], [7.54, 4.33, 12.64], [6.19, 3.99, 12.65], [4.06, 0.98, 12.68], [2.7, 0.64, 12.68], [4.64, -1.37, 12.66], [3.28, -1.71, 12.68], [2.31, -0.7, 12.68], [0.96, 7.68, 12.67], [5.22, 5.0, 21.29], [3.96, -1.55, 21.29], [1.44, 7.18, 21.29], [0.18, 0.64, 21.29], [6.48, -1.54, 21.29], [2.7, 0.63, 21.29], [1.44, 2.82, 21.29], [0.18, 5.0, 21.29], [5.22, 0.63, 21.29], [3.96, 2.82, 21.29], [2.7, 5.0, 21.29], [6.48, 2.82, 21.29], [6.48, 4.27, 1.24], [5.22, -2.27, 1.24], [2.71, 6.45, 1.24], [1.45, -0.09, 1.24], [0.19, 2.09, 1.24], [3.96, -0.09, 1.24], [2.7, 2.09, 1.24], [1.44, 4.27, 1.24], [6.48, -0.09, 1.24], [5.22, 2.09, 1.24], [3.96, 4.27, 1.24], [0.19, 6.45, 1.24], [0.19, 7.9, 3.3], [6.48, -3.0, 3.3], [3.97, 5.72, 3.3], [2.71, -0.82, 3.29], [1.44, 1.36, 3.3], [5.22, -0.82, 3.29], [3.96, 1.37, 3.29], [2.7, 3.54, 3.29], [0.18, 3.54, 3.29], [6.48, 1.37, 3.29], [5.22, 3.54, 3.3], [1.45, 5.73, 3.29], [1.46, 7.18, 5.34], [0.18, 0.64, 5.36], [5.22, 4.99, 5.36], [3.97, -1.55, 5.35], [2.7, 0.64, 5.34], [6.48, -1.56, 5.35], [5.22, 0.64, 5.34], [3.95, 2.82, 5.34], [1.44, 2.81, 5.35], [0.19, 5.0, 5.33], [6.48, 2.82, 5.35], [2.71, 5.0, 5.34], [2.71, 6.45, 7.38], [1.44, -0.08, 7.39], [6.48, 4.29, 7.43], [5.23, -2.31, 7.45], [3.94, -0.09, 7.39], [0.17, 2.06, 7.46], [5.21, 2.12, 7.39], [2.69, 2.09, 7.38], [1.47, 4.27, 7.39], [0.2, 6.48, 7.39], [3.97, 4.28, 7.39], [3.92, 5.72, 9.41], [2.69, -0.82, 9.43], [0.19, 7.92, 9.41], [5.18, -0.82, 9.46], [1.48, 1.36, 9.42], [0.22, 3.55, 9.47], [6.48, 1.41, 9.47], [3.96, 1.37, 9.43], [2.71, 3.54, 9.43], [1.44, 5.73, 9.43], [5.22, 3.56, 9.41], [6.48, -0.1, 7.46]], "top_of_the_easiest_route_A": [[5.22, 5.0, 16.0], [4.83, 3.66, 16.0], [2.9, 5.67, 15.99], [2.51, 4.33, 15.99], [3.48, 3.32, 15.99], [3.09, 1.98, 15.99], [0.57, 6.34, 15.98], [0.19, 5.0, 15.98], [1.15, 3.99, 15.98], [0.77, 2.65, 15.99], [1.73, 1.64, 15.99], [1.35, 0.3, 15.99], [5.8, 2.65, 15.99], [5.41, 1.31, 15.99], [6.38, 0.3, 15.98], [6.0, -1.04, 15.99], [6.96, -2.05, 15.99], [6.58, -3.39, 16.0], [7.54, 4.33, 15.99], [7.16, 2.98, 15.99], [4.06, 0.97, 15.99], [3.67, -0.37, 15.99], [4.64, -1.38, 15.99], [4.25, 6.0, 16.0], [2.32, -0.7, 15.99], [1.93, 6.67, 15.99], [3.96, 5.72, 19.25], [2.7, -0.82, 19.25], [0.18, 7.9, 19.25], [6.48, -3.0, 19.25], [5.22, -0.82, 19.25], [1.45, 1.36, 19.25], [0.19, 3.54, 19.26], [6.48, 1.36, 19.26], [3.96, 1.36, 19.25], [2.7, 3.54, 19.25], [1.44, 5.73, 19.26], [5.22, 3.54, 19.25], [5.22, 5.0, 12.7], [3.86, 4.66, 12.69], [2.9, 5.67, 12.69], [1.54, 5.33, 12.68], [3.48, 3.32, 12.69], [2.12, 2.98, 12.68], [0.57, 6.34, 12.68], [6.77, 1.64, 12.68], [1.15, 3.99, 12.67], [7.35, -0.7, 12.67], [1.73, 1.64, 12.69], [0.38, 1.31, 12.7], [5.8, 2.65, 12.69], [4.44, 2.32, 12.68], [6.38, 0.3, 12.67], [5.03, -0.03, 12.68], [6.96, -2.05, 12.69], [5.61, -2.38, 12.7], [7.54, 4.33, 12.71], [6.19, 3.99, 12.7], [4.06, 0.97, 12.68], [2.7, 0.64, 12.68], [4.64, -1.37, 12.68], [3.28, -1.71, 12.68], [2.32, -0.7, 12.69], [0.96, 7.68, 12.69], [5.22, 4.99, 21.29], [3.96, -1.54, 21.28], [1.45, 7.18, 21.29], [0.18, 0.63, 21.29], [6.48, -1.54, 21.28], [2.7, 0.64, 21.28], [1.44, 2.82, 21.28], [0.19, 5.0, 21.28], [5.22, 0.64, 21.28], [3.96, 2.82, 21.29], [2.71, 5.0, 21.28], [6.48, 2.82, 21.29], [6.48, 4.27, 1.26], [5.23, -2.27, 1.23], [2.72, 6.46, 1.23], [1.44, -0.09, 1.25], [0.19, 2.09, 1.24], [3.96, -0.08, 1.22], [2.69, 2.1, 1.24], [1.46, 4.28, 1.22], [6.48, -0.08, 1.21], [5.22, 2.1, 1.23], [3.97, 4.27, 1.25], [0.19, 6.46, 1.24], [0.19, 7.91, 3.33], [6.49, -3.01, 3.31], [3.99, 5.72, 3.3], [2.71, -0.81, 3.29], [1.43, 1.36, 3.31], [5.21, -0.8, 3.24], [3.95, 1.38, 3.27], [2.7, 3.55, 3.28], [0.2, 3.56, 3.24], [6.48, 1.38, 3.27], [5.22, 3.55, 3.32], [1.46, 5.74, 3.27], [1.47, 7.18, 5.36], [0.17, 0.66, 5.46], [5.26, 5.03, 5.45], [4.0, -1.56, 5.34], [2.69, 0.63, 5.35], [6.48, -1.49, 5.22], [5.2, 0.65, 5.29], [3.94, 2.82, 5.36], [1.42, 2.8, 5.33], [0.21, 5.01, 5.28], [6.48, 2.8, 5.37], [2.74, 5.0, 5.33], [2.79, 6.39, 7.38], [1.43, -0.16, 7.42], [6.48, 4.05, 7.48], [3.95, -0.15, 7.34], [-1.05, 1.99, 7.39], [6.48, -0.04, 7.26], [5.16, 2.01, 7.39], [2.6, 2.03, 7.39], [1.49, 4.23, 7.31], [0.25, 6.37, 7.39], [3.99, 4.21, 7.4], [4.01, 5.59, 9.41], [2.73, -0.96, 9.41], [0.22, 7.74, 9.48], [6.49, -3.22, 9.61], [5.22, -1.01, 9.25], [1.45, 1.2, 9.45], [6.49, 1.21, 9.4], [3.95, 1.21, 9.4], [2.74, 3.41, 9.41], [1.49, 5.58, 9.42], [5.22, 3.38, 9.47], [0.19, 3.35, 9.22]]}, "notes_on_the_results": {"doubts": ["For Ru as an interstitial, or on a site beside an interstitial Cu atom, at the interface: in RPBE+D4, the program warns that its dispersion energy at its lowest form may not compare with other structures'."]}, "run_times": ["r²SCAN+rVV10 stresses of the perfect crystal, for its lattice, in the DFT code (1 atoms): 5 s on 16 vCPUs (AMD EPYC).", "search for forms and paths on the learned potential PET-MAD, 23 runs (107 to 137 atoms): 2 to 4,099 s each on 8 vCPUs (AMD EPYC, Intel Xeon).", "search for forms and paths on the learned potential PET-MAD, 2 runs (135 to 137 atoms): 1,180 to 5,557 s each on 16 vCPUs (AMD EPYC, Intel Xeon).", "force constants on the learned potential PET-MAD, from which DFT's optimiser starts, 30 runs (135 to 137 atoms): 41 to 206 s each on 8 vCPUs (AMD EPYC, Intel Xeon).", "r²SCAN+rVV10 relaxations of forms, paths and saddles in the DFT code, 33 runs (135 to 137 atoms): 14 to 275 s each on one H100.", "r²SCAN+rVV10 single point, with a search for lower electronic states, in the DFT code, 25 runs (107 to 137 atoms): 26 to 70 s each on one H100.", "rev-vdW-DF2 stresses of the perfect crystal, for its lattice, in the DFT code (1 atoms): 6 s on 16 vCPUs (AMD EPYC).", "rev-vdW-DF2 single point, with a search for lower electronic states, in the DFT code, 12 runs (107 to 137 atoms): 23 to 35 s each on one H100.", "RPBE+D4 stresses of the perfect crystal, for its lattice, in the DFT code (1 atoms): 6 s on 16 vCPUs (AMD EPYC).", "RPBE+D4 single point, with a search for lower electronic states, in the DFT code, 12 runs (107 to 137 atoms): 22 to 36 s each on one H100.", "r²SCAN+rVV10 single point, with a search for lower electronic states, in the DFT code, 2 runs (108 to 136 atoms): 32 to 34 s each on one H200.", "rev-vdW-DF2 single point, with a search for lower electronic states, in the DFT code (136 atoms): 27 s on one H200.", "RPBE+D4 single point, with a search for lower electronic states, in the DFT code (136 atoms): 23 s on one H200.", "r²SCAN+rVV10 relaxations of forms, paths and saddles in the DFT code, 7 runs (107 to 108 atoms): 330 to 1,736 s each on 8 vCPUs (AMD EPYC, AMD EPYC 9755, Intel Xeon).", "rev-vdW-DF2 single point, with a search for lower electronic states, in the DFT code (108 atoms): 473 s on 8 vCPUs (AMD EPYC).", "RPBE+D4 single point, with a search for lower electronic states, in the DFT code (108 atoms): 356 s on 8 vCPUs (AMD EPYC)."]}